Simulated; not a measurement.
{"material": "Pm-3m TmTl(110) on F-43m CdS(110)", "family": "metals on semiconductors and insulators", "design": {"substrate": "CdS F-43m", "film": "TmTl", "fit": 1}, "method": "One abrupt interface between two stoichiometric slabs in vacuum, at 0 K, with the film strained to the substrate. Indices are on the axes of each space group's standard setting. Each crystal was relaxed beforehand in r²SCAN+rVV10 in VASP. The learned potential PET-MAD ranked its faces and endings, and with D3 chose the arrangement, and but for magnetic metals and some other magnets set the film's thinning and inner displacements and each slab's far face, which DFT holds as they are. r²SCAN+rVV10 in our DFT code (PAW, 480 eV, dipole correction) relaxed up to 6 Å on each side of the interface, and the same atoms of each slab alone, for up to three pairs of endings. The values are those of the pair with the highest work of separation less the cost of its two cuts, which is the potential's less what the bare slabs gain in DFT. Band edges are those of the unstrained bulk crystals in HSE06, plus any spin–orbit shift from r²SCAN in VASP, lined up by the atoms' potentials in each slab's middle, and followed to the interface along any field there.", "check_against_measurements": {"summary": "The barriers were compared with published measurements on 249 pairs, whatever face was measured and with a pair's two barriers related by its measured gap, and were 0.45 eV off for electrons and 0.53 for holes (root mean square), with the largest misses on wide gaps. Their differences between two substrates under one metal beat predicting none, though for electrons only narrowly without the gaps of over 5 eV, but those between two metals on one substrate didn't: they were 0.44 eV off against 0.38, though 70% of those measured at 0.2 eV or more had the right sign. The works were compared with those of 62 pairs, mostly from liquid drops on ceramics or glass and then raised by 28% (the median by which the solid metals' calculated surface energies exceed their liquids' measured surface tensions), and were 0.76 J/m² too high on average, most of all on nitrides, SiC and diamond, and their differences were worse than predicting none (1.04 against 0.54 J/m²). The dipole is unchecked. Where two metals' barriers were calculated to differ by 0.65 eV or more, the measured difference was typically a third of that, so a ranking of metals is the calculation's, and may not hold in real contacts. The 25 electron barriers that were calculated at 0.6 eV or less, with 1.5 eV or more for holes, were 0.5 eV too low on average. About a fifth of the library was added after this comparison: most of its magnets, ordered alloys and semimetals, every crystal of over 24 atoms, and those with Pr, Nd or a noble gas. Eleven electron barriers with those metals, seven of them Cr's, were then 0.77 eV off, or 0.43 without Cr on BN, which was 2.2 eV too low. Three more were stopped unfinished.", "properties": {"electron barrier": {"bar": "missed, with an error in a change of substrate of 0.63 eV, against a bar of 0.40 and 1.31 for predicting no change", "least_change_taken_as_resolved": "0.65 eV"}, "hole barrier": {"bar": "missed, with an error in a change of substrate of 0.80 eV, against a bar of 0.40 and 1.71 for predicting no change", "least_change_taken_as_resolved": "0.8 eV"}}, "failed": {"a barrier's change between two metals on one substrate": "an error of 0.44 eV, against a bar of 0.40 and 0.38 for predicting no change", "work of separation": "an error in a change of 1.04 J/m², against a bar of 0.45 and 0.54 for predicting no change"}}, "known_limit": "Against measurements of liquid metals on crystals with a gap, this method's works of separation did worse than predicting no change. They are those of ideal, clean faces, and can be many times the measured ones, above all on diamond, SiC and nitrides. Where our DFT code holds a lanthanide's 4f shell in the core, it uses pslibrary's PAW files with an added f projector. That projector was set by agreement with VASP, so a repeat in VASP isn't wholly independent. Our DFT code often warns that a k-mesh, which is shifted off Γ, lacks the crystal's symmetry. For 107 bulk crystals with that warning, the HSE06 gaps were within 0.1 eV of VASP's. Its effect on the slabs is untested.", "warnings": ["The 4f electrons of Tm are held in the core, as for a trivalent atom, by pslibrary's PAW files with an added f projector that was set by agreement with VASP.", "Nothing tests how far the two crystals would react in time, or whether this interface could be grown. Other faces, endings or oxygen contents can give very different values."], "caution": "Some of these results are doubtful; see the notes after them.", "substrate": {"formula": "CdS", "space_group": "F-43m", "lattice_lengths_A": [5.862, 5.862, 5.862], "face": "(110)", "cells_in_the_ending": 1, "outer_planes_before_relaxing": "CdS, CdS at 2.1 Å", "on_the_relaxed_bare_face": "each element's outermost atom lies at a depth of 0.0 Å for S and 0.7 Å for Cd", "hse06_gap_eV": 2.11, "r2scan_rvv10_gap_without_spin_orbit_coupling_eV": 1.5, "spin_orbit_coupling_included": true, "bare_ionisation_energy_eV": 6.69, "bare_electron_affinity_eV": 4.58}, "film": {"formula": "TmTl", "space_group": "Pm-3m", "lattice_lengths_A": [3.707, 3.707, 3.707], "face": "(110)", "cells_in_the_ending": 1, "outer_planes_before_relaxing": "TmTl, TmTl at 2.6 Å", "on_the_relaxed_bare_face": "each element's outermost atom lies at a depth of 0.0 Å for Tl and 0.2 Å for Tm", "note": "The lattice lengths are the unstrained crystal's, and the bare levels the strained film's.", "bare_work_function_eV": 3.97}, "fit": "4 cells of TmTl(110) on 3 of CdS(110), with [001] along [1-1-2], in 72.9 Å² and 106 atoms; the film is strained by −3.2% and −3.2% in the plane and +3.3% along its normal", "values": {"electron_barrier_eV": -0.19, "hole_barrier_eV": 2.3, "work_of_separation_J_per_m2": 1.47, "shortest_distance_across_A": 2.55, "interface_dipole_eV": -0.43}, "standard_errors": {"electron_barrier_eV": 0.2, "hole_barrier_eV": 0.2, "interface_dipole_eV": 0.2}, "definitions": {"electron_barrier_eV": "The substrate's conduction edge less the Fermi level.", "hole_barrier_eV": "The Fermi level less the substrate's valence edge.", "work_of_separation_J_per_m2": "The energy to part the interface into two relaxed slabs, with the film still strained.", "shortest_distance_across_A": "The shortest distance between an atom of the substrate and one of the film.", "interface_dipole_eV": "How far joining raises the film's levels against the substrate's, from where a common vacuum level puts them.", "standard_errors": "Rough allowances for tied endings, a field in a slab, charge in r²SCAN's bands or a semimetal's gap on the k-mesh. They aren't statistical, and leave out the method's own error."}, "search": ["the learned potential PET-MAD, with D3's dispersion, relaxed 32 placings, and has a work of separation of 1.51 J/m² for this one", "CdS ends, before relaxing and in one cell of its face, in CdS, CdS at 2.1 Å", "TmTl ends, before relaxing and in one cell of its face, in TmTl, TmTl at 2.6 Å", "the potential has no spin, and was given Y in place of Tm"], "other_endings": [], "bonding": "shortest distance across 2.55 Å (Tm–S, the film's atom first); contacts within 1.17 times their covalent radii and 0.7 Å of both atoms' shortest: Tm–S 8.2 per nm² at 2.55–2.78 Å, Tl–Cd 5.5 per nm² at 2.90–3.37 Å, Tm–Cd 6.9 per nm² at 2.99–3.17 Å", "structure": {"cell_A": [[4.145, 5.862, 0.0], [-8.29, 5.862, 0.0], [0.0, 0.0, 48.0]], "symbols": "Cd S Cd S Cd S Cd S Cd S Cd S Cd S Cd S Cd S Cd S Cd S Cd S Cd S Cd S Cd S Cd S Cd S Cd S Cd S Cd S Cd S Cd S Cd S Cd S Cd S Cd S Cd S Cd S Cd S Cd S Cd S Cd S Cd S Tm Tl Tm Tl Tm Tl Tm Tl Tm Tl Tm Tl Tm Tl Tm Tl Tm Tl Tm Tl Tm Tl Tm Tl Tm Tl Tm Tl Tm Tl Tm Tl Tm Tl Tm Tl Tm Tl Tm Tl", "substrate_atoms": 66, "positions_from_the_learned_potential_A": [[-4.14, 6.3, 7.28], [-2.06, 7.45, 6.63], [-2.07, 8.83, 8.73], [-4.14, 10.28, 8.9], [-4.14, 5.91, 10.96], [-2.07, 7.37, 10.87], [-2.07, 8.79, 12.97], [-4.15, 10.26, 12.97], [-4.15, 5.86, 15.05], [-2.07, 7.33, 15.05], [-2.07, 8.79, 17.12], [-4.15, 10.26, 17.12], [-4.15, 5.86, 19.19], [-2.07, 7.33, 19.19], [-2.07, 8.79, 21.26], [-4.15, 10.26, 21.26], [-4.23, 5.84, 23.32], [-2.13, 7.23, 23.31], [-2.35, 8.68, 25.3], [-4.09, 10.48, 25.45], [-4.63, 4.35, 27.55], [-2.41, 7.7, 27.72], [0.01, 0.44, 7.28], [-6.21, 7.45, 6.63], [2.08, 2.96, 8.73], [0.01, 4.42, 8.9], [0.0, 0.05, 10.96], [-6.21, 7.37, 10.87], [2.07, 2.93, 12.97], [0.0, 4.4, 12.97], [0.0, 0.0, 15.05], [-6.22, 7.33, 15.05], [2.07, 2.93, 17.12], [0.0, 4.4, 17.12], [0.0, 0.0, 19.19], [-6.22, 7.33, 19.19], [2.07, 2.93, 21.26], [0.0, 4.4, 21.26], [-8.23, 5.92, 23.26], [-6.2, 7.41, 23.36], [2.15, 3.22, 25.22], [-0.03, 4.55, 25.61], [-3.62, 11.27, 27.84], [-6.17, 7.56, 27.23], [0.01, 6.3, 7.28], [-2.06, 1.59, 6.63], [-2.07, 2.96, 8.73], [-4.14, 4.42, 8.9], [0.0, 5.91, 10.96], [-2.07, 1.51, 10.87], [-2.07, 2.93, 12.97], [-4.15, 4.4, 12.97], [0.0, 5.86, 15.05], [-2.07, 1.47, 15.05], [-2.07, 2.93, 17.12], [-4.15, 4.4, 17.12], [0.0, 5.86, 19.19], [-2.07, 1.47, 19.19], [-2.07, 2.93, 21.26], [-4.15, 4.4, 21.26], [-0.01, 5.87, 23.32], [2.09, 7.29, 23.33], [-1.98, 2.9, 25.35], [-4.2, 4.07, 25.15], [-0.2, 6.19, 27.63], [-1.77, 1.69, 27.62], [-2.4, 9.67, 41.29], [-3.44, 3.8, 41.37], [-0.33, 8.22, 38.46], [-5.51, 5.29, 38.5], [-2.41, 9.68, 35.7], [-3.44, 3.82, 35.7], [-0.16, 8.07, 32.88], [-5.56, 5.12, 32.73], [-2.07, 9.26, 29.98], [-3.21, 3.86, 30.26], [1.74, 6.74, 41.29], [-7.58, 6.74, 41.37], [-4.48, 11.15, 38.46], [-1.37, 2.36, 38.5], [1.74, 6.75, 35.7], [-7.59, 6.75, 35.7], [3.67, 5.39, 33.13], [-1.24, 2.55, 32.81], [1.86, 6.66, 30.07], [-7.48, 6.54, 30.54], [-4.48, 6.74, 41.29], [-1.37, 6.74, 41.37], [-2.4, 5.28, 38.46], [-3.44, 8.22, 38.5], [-4.48, 6.75, 35.7], [-1.37, 6.75, 35.7], [-2.54, 5.45, 32.97], [-3.33, 8.38, 32.76], [-4.58, 6.84, 29.25], [-1.12, 5.97, 30.31], [-0.33, 3.81, 41.29], [-5.51, 9.67, 41.37], [-6.55, 8.22, 38.46], [0.71, 5.29, 38.5], [-0.33, 3.82, 35.7], [-5.51, 9.68, 35.7], [-6.37, 8.11, 32.91], [0.63, 5.08, 32.82], [0.37, 3.13, 28.55], [-5.25, 9.7, 30.27]], "relaxed_positions_A": [[-4.14, 6.3, 7.28], [-2.06, 7.45, 6.63], [-2.07, 8.83, 8.73], [-4.14, 10.28, 8.9], [-4.14, 5.91, 10.96], [-2.07, 7.37, 10.87], [-2.07, 8.79, 12.97], [-4.15, 10.26, 12.97], [-4.15, 5.86, 15.05], [-2.07, 7.33, 15.05], [-2.07, 8.79, 17.12], [-4.15, 10.26, 17.12], [-4.15, 5.86, 19.19], [-2.07, 7.33, 19.19], [-2.07, 8.79, 21.26], [-4.15, 10.26, 21.26], [-4.21, 5.79, 23.39], [-2.13, 7.23, 23.3], [-2.32, 8.67, 25.34], [-4.05, 10.48, 25.4], [-4.6, 4.42, 27.64], [-2.42, 7.76, 27.77], [0.01, 0.44, 7.28], [-6.21, 7.45, 6.63], [2.08, 2.96, 8.73], [0.01, 4.42, 8.9], [0.0, 0.05, 10.96], [-6.21, 7.37, 10.87], [2.07, 2.93, 12.97], [0.0, 4.4, 12.97], [0.0, 0.0, 15.05], [-6.22, 7.33, 15.05], [2.07, 2.93, 17.12], [0.0, 4.4, 17.12], [0.0, 0.0, 19.19], [-6.22, 7.33, 19.19], [2.07, 2.93, 21.26], [0.0, 4.4, 21.26], [-8.21, 5.94, 23.27], [-6.16, 7.4, 23.34], [2.15, 3.28, 25.18], [-0.05, 4.52, 25.59], [-3.44, 11.22, 27.83], [-6.08, 7.61, 27.18], [0.01, 6.3, 7.28], [-2.06, 1.59, 6.63], [-2.07, 2.96, 8.73], [-4.14, 4.42, 8.9], [0.0, 5.91, 10.96], [-2.07, 1.51, 10.87], [-2.07, 2.93, 12.97], [-4.15, 4.4, 12.97], [0.0, 5.86, 15.05], [-2.07, 1.47, 15.05], [-2.07, 2.93, 17.12], [-4.15, 4.4, 17.12], [0.0, 5.86, 19.19], [-2.07, 1.47, 19.19], [-2.07, 2.93, 21.26], [-4.15, 4.4, 21.26], [-0.02, 5.84, 23.37], [2.08, 7.27, 23.29], [-1.95, 2.81, 25.38], [-4.16, 4.04, 25.23], [-0.38, 6.04, 27.81], [-1.52, 1.59, 27.59], [-2.41, 9.58, 41.27], [-3.44, 3.72, 41.35], [-0.33, 8.13, 38.44], [-5.51, 5.2, 38.48], [-2.41, 9.6, 35.68], [-3.44, 3.74, 35.68], [-0.23, 8.13, 32.9], [-5.48, 5.21, 32.78], [-2.1, 9.4, 29.98], [-3.14, 3.92, 30.29], [1.74, 6.65, 41.27], [-7.59, 6.65, 41.35], [-4.48, 11.06, 38.44], [-1.37, 2.27, 38.48], [1.74, 6.67, 35.68], [-7.59, 6.67, 35.68], [3.8, 5.23, 33.1], [-1.28, 2.33, 32.89], [1.84, 6.77, 29.95], [-7.51, 6.64, 30.59], [-4.48, 6.65, 41.27], [-1.37, 6.65, 41.35], [-2.41, 5.2, 38.44], [-3.44, 8.13, 38.48], [-4.48, 6.67, 35.68], [-1.37, 6.67, 35.68], [-2.44, 5.22, 33.09], [-3.35, 8.16, 32.77], [-4.6, 6.97, 29.21], [-1.26, 6.36, 30.56], [-0.33, 3.72, 41.27], [-5.51, 9.58, 41.35], [-6.55, 8.13, 38.44], [0.7, 5.2, 38.48], [-0.34, 3.74, 35.68], [-5.52, 9.6, 35.68], [-6.44, 8.18, 32.96], [0.7, 5.18, 32.86], [0.47, 3.09, 28.48], [-5.24, 9.79, 30.29]], "largest_force_eV_per_A": 0.042}, "notes_on_the_results": {"warnings": ["The Fermi level has reached r²SCAN's own conduction band, whose carriers hold it back, so the barriers are less sure. The edges are read just behind the relaxed atoms.", "A negative barrier's size isn't reliable, since the edges were corrected after the charge had settled, and the k-mesh misses the band's extremum. It means that there is little or no barrier, and that the other is about the gap.", "The joined cell has rearranged, moving an atom of Cd in CdS by 1.5 Å and an atom of Tm in TmTl by 2.1 Å, and another search could end elsewhere.", "The crystals have begun to react or mix, and the values include that. These atoms have lost at least half of their shortest bonds to their own crystal, and are bonded to the other: 1 Tm of TmTl (from Tl to S)."]}, "run_times": ["structure search with the learned potential PET-MAD and D3 (106 atoms): 169 s on 16 vCPUs (AMD EPYC).", "r²SCAN+rVV10 potentials and edges of a bulk crystal in our DFT code (2 atoms): 13 s on 16 vCPUs (Intel Xeon).", "HSE06 band edges of a bulk crystal in our DFT code (2 atoms): 7 s on 16 vCPUs (Intel Xeon).", "r²SCAN+rVV10 relaxation of a slab in our DFT code, 3 runs (40 to 106 atoms): 29 to 467 s each on 16 vCPUs (AMD EPYC, Intel Xeon).", "r²SCAN+rVV10 single point of a slab in our DFT code (106 atoms): 241 s on 60 vCPUs (Intel Xeon).", "r²SCAN+rVV10 single point of a slab in our DFT code, 2 runs (40 to 66 atoms): 53 to 104 s each on 16 vCPUs (AMD EPYC, Intel Xeon)."]}